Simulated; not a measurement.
{"series": "Adsorption of compounds of Hf on amorphous InGaZnO₄ with 6.9 OH per nm²", "what_changes": "the ligands", "about": "These values are gathered from the members' own records, and the series may have further members that aren't given here. A pair of members is compared in the methods that have both. The methods disagree on it if two put it in opposite orders, each by more than any stated margin, and it's otherwise too close to tell if one is within that margin. Signs are counted likewise. A percentage is null where the mean size is within the margin. Agreement between methods doesn't show that they're right.", "quantities": [{"quantity": "adsorption energy, in eV", "methods_and_checks": ["Plane-wave PAW DFT, with one adsorbate in a periodic slab's cell. A learned potential proposed the poses, r²SCAN+rVV10 relaxed the best, and the other functionals took its lowest structure, which they relaxed again on metals and left as it was elsewhere, so another form may be lower in them. Each value is for the lowest structure found in which the adsorbate stays whole, counted from the clean slab and the free adsorbate, and is negative for binding. A member that reacted in every start, or in effect in its lowest structure, is missing. Reactions weren't searched for and no barrier was calculated, so a member with no remark on a lower product may be only metastable too. Members can also differ in their cell, as each one's coverage shows, and unlike surfaces in their slab's thickness and in how fully they're ended."], "members": [{"member": "HfCl4", "note": "0.9 per nm²; Hf bonded to the surface's O at 1.91 Å, hydrogen-bonded, with 1 Hf–Cl bond much stretched, with 3 Zn–O and 1 O–H bonds of the slab opened, reaching below the outermost atoms; counted from a metastable form of the clean slab; its class is unchecked against measurements; its own record has a doubt", "r²SCAN+rVV10": -3.34, "rev-vdW-DF2": -2.81, "RPBE-D3": -2.61, "HSE06-D3": -3.43, "ωB97M-V": -3.44}, {"member": "Hf(NMe2)4", "note": "0.9 per nm²; Hf bonded to the surface's O at 2.16 Å, hydrogen-bonded; counted from a metastable form of the clean slab; its class is unchecked against measurements", "r²SCAN+rVV10": -2.72, "rev-vdW-DF2": -2.26, "RPBE-D3": -2.35, "HSE06-D3": -2.64, "ωB97M-V": -2.75}, {"member": "HfCp(NMe2)3", "note": "0.9 per nm²; Hf bonded to the surface's O at 2.13 Å, hydrogen-bonded; counted from a metastable form of the clean slab; its class is unchecked against measurements", "r²SCAN+rVV10": -2.53, "rev-vdW-DF2": -2.13, "RPBE-D3": -2.22, "HSE06-D3": -2.47, "ωB97M-V": -2.63}, {"member": "Hf(NEtMe)4", "note": "0.4 per nm²; Hf bonded to the surface's O at 2.19 Å, hydrogen-bonded; counted from a metastable form of the clean slab; the search also met a lower product of a reaction, at -3.67 eV in r²SCAN+rVV10; its class is unchecked against measurements", "r²SCAN+rVV10": -2.59, "rev-vdW-DF2": -2.12, "RPBE-D3": -2.24, "HSE06-D3": -2.51, "ωB97M-V": -2.61}], "agreement": {"margin": 0.05, "all methods": {"on_each_member's_sign": {"agree": 4, "disagree": 0}, "on_each_pair's_order": {"agree": 5, "disagree": 0, "too_close_to_tell": 1}}, "rev-vdW-DF2 against r²SCAN+rVV10": {"on_each_member's_sign": {"agree": 4, "disagree": 0}, "on_each_pair's_order": {"agree": 5, "disagree": 0, "too_close_to_tell": 1}, "mean_difference": 0.465, "mean_absolute_difference_as_percent_of_the_mean_size": 16.6, "mean_absolute_difference_in_changes_between_members_as_percent_of_their_mean_size": 15.6}, "RPBE-D3 against r²SCAN+rVV10": {"on_each_member's_sign": {"agree": 4, "disagree": 0}, "on_each_pair's_order": {"agree": 5, "disagree": 0, "too_close_to_tell": 1}, "mean_difference": 0.44, "mean_absolute_difference_as_percent_of_the_mean_size": 15.7, "mean_absolute_difference_in_changes_between_members_as_percent_of_their_mean_size": 50.0}, "HSE06-D3 against r²SCAN+rVV10": {"on_each_member's_sign": {"agree": 4, "disagree": 0}, "on_each_pair's_order": {"agree": 5, "disagree": 0, "too_close_to_tell": 1}, "mean_difference": 0.0325, "mean_absolute_difference_as_percent_of_the_mean_size": 2.8, "mean_absolute_difference_in_changes_between_members_as_percent_of_their_mean_size": 20.7}, "ωB97M-V against r²SCAN+rVV10": {"on_each_member's_sign": {"agree": 4, "disagree": 0}, "on_each_pair's_order": {"agree": 5, "disagree": 0, "too_close_to_tell": 1}, "mean_difference": -0.0625, "mean_absolute_difference_as_percent_of_the_mean_size": 2.2, "mean_absolute_difference_in_changes_between_members_as_percent_of_their_mean_size": 12.1}}}]}